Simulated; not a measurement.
{"material": "C2/m TaSb₂(001) on R-3m RbErO₂(10-14)", "family": "metals on semiconductors and insulators", "design": {"substrate": "RbErO2", "film": "TaSb2", "fit": 1}, "method": "One abrupt interface between two stoichiometric slabs in vacuum, at 0 K, with the film strained to the substrate. Indices are on the axes of each space group's standard setting. Each crystal was relaxed beforehand in r²SCAN+rVV10 in VASP. The learned potential PET-MAD ranked its faces and endings, and with D3 chose the arrangement, and but for magnetic metals and some other magnets set the film's thinning and inner displacements and each slab's far face, which DFT holds as they are. r²SCAN+rVV10 in our DFT code (PAW, 480 eV, dipole correction) relaxed up to 6 Å on each side of the interface, and the same atoms of each slab alone, for up to three pairs of endings. The values are those of the pair with the highest work of separation less the cost of its two cuts, which is the potential's less what the bare slabs gain in DFT. Band edges are those of the unstrained bulk crystals in HSE06, plus any spin–orbit shift from r²SCAN in VASP, lined up by the atoms' potentials in each slab's middle, and followed to the interface along any field there.", "check_against_measurements": {"summary": "The barriers were compared with published measurements on 249 pairs, whatever face was measured and with a pair's two barriers related by its measured gap, and were 0.45 eV off for electrons and 0.53 for holes (root mean square), with the largest misses on wide gaps. Their differences between two substrates under one metal beat predicting none, though for electrons only narrowly without the gaps of over 5 eV, but those between two metals on one substrate didn't: they were 0.44 eV off against 0.38, though 70% of those measured at 0.2 eV or more had the right sign. The works were compared with those of 62 pairs, mostly from liquid drops on ceramics or glass and then raised by 28% (the median by which the solid metals' calculated surface energies exceed their liquids' measured surface tensions), and were 0.76 J/m² too high on average, most of all on nitrides, SiC and diamond, and their differences were worse than predicting none (1.04 against 0.54 J/m²). The dipole is unchecked. Where two metals' barriers were calculated to differ by 0.65 eV or more, the measured difference was typically a third of that, so a ranking of metals is the calculation's, and may not hold in real contacts. The 25 electron barriers that were calculated at 0.6 eV or less, with 1.5 eV or more for holes, were 0.5 eV too low on average. About a fifth of the library was added after this comparison: most of its magnets, ordered alloys and semimetals, every crystal of over 24 atoms, and those with Pr, Nd or a noble gas. Eleven electron barriers with those metals, seven of them Cr's, were then 0.77 eV off, or 0.43 without Cr on BN, which was 2.2 eV too low. Three more were stopped unfinished.", "properties": {"electron barrier": {"bar": "missed, with an error in a change of substrate of 0.63 eV, against a bar of 0.40 and 1.31 for predicting no change", "least_change_taken_as_resolved": "0.65 eV"}, "hole barrier": {"bar": "missed, with an error in a change of substrate of 0.80 eV, against a bar of 0.40 and 1.71 for predicting no change", "least_change_taken_as_resolved": "0.8 eV"}}, "failed": {"a barrier's change between two metals on one substrate": "an error of 0.44 eV, against a bar of 0.40 and 0.38 for predicting no change", "work of separation": "an error in a change of 1.04 J/m², against a bar of 0.45 and 0.54 for predicting no change"}}, "known_limit": "Against measurements of liquid metals on crystals with a gap, this method's works of separation did worse than predicting no change. They are those of ideal, clean faces, and can be many times the measured ones, above all on diamond, SiC and nitrides. Where our DFT code holds a lanthanide's 4f shell in the core, it uses pslibrary's PAW files with an added f projector. That projector was set by agreement with VASP, so a repeat in VASP isn't wholly independent.", "warnings": ["The 4f electrons of Er are held in the core, as for a trivalent atom, by pslibrary's PAW files with an added f projector that was set by agreement with VASP.", "Nothing tests how far the two crystals would react in time, or whether this interface could be grown. Other faces, endings or oxygen contents can give very different values."], "caution": "Some of these results are doubtful; see the notes after them.", "substrate": {"formula": "RbErO2", "space_group": "R-3m", "lattice_lengths_A": [3.425, 3.425, 19.4], "face": "(10-14)", "cells_in_the_ending": 1, "outer_planes_before_relaxing": "RbErO, O at 0.5 Å, RbErO at 2.7 Å", "on_the_relaxed_bare_face": "each element's outermost atom lies at a depth of 0.0 Å for Rb, 0.3 Å for O and 0.5 Å for Er", "hse06_gap_eV": 5.09, "r2scan_rvv10_gap_without_spin_orbit_coupling_eV": 4.09, "spin_orbit_coupling_included": true, "bare_ionisation_energy_eV": 4.7, "bare_electron_affinity_eV": -0.39}, "film": {"formula": "TaSb2", "space_group": "C2/m", "lattice_lengths_A": [10.245, 3.672, 8.328], "face": "(001)", "cells_in_the_ending": 1, "outer_planes_before_relaxing": "Ta, Sb at 0.6 Å, Sb at 2.2 Å, Ta at 2.7 Å", "on_the_relaxed_bare_face": "each element's outermost atom lies at a depth of 0.0 Å for Sb and 0.1 Å for Ta", "note": "The lattice lengths are the unstrained crystal's, and the bare levels the strained film's.", "bare_work_function_eV": 3.73}, "fit": "4 cells of TaSb₂(001) on 3 of RbErO₂(10-14), with [010] along [20-2-1], in 77.9 Å² and 144 atoms; the film is strained by +3.2% and +0.3% in the plane and −1.4% along its normal", "values": {"electron_barrier_eV": 0.42, "hole_barrier_eV": 4.67, "work_of_separation_J_per_m2": 0.95, "shortest_distance_across_A": 1.95, "interface_dipole_eV": 3.69}, "standard_errors": {"electron_barrier_eV": 0.1, "hole_barrier_eV": 0.1, "interface_dipole_eV": 0.1}, "definitions": {"electron_barrier_eV": "The substrate's conduction edge less the Fermi level.", "hole_barrier_eV": "The Fermi level less the substrate's valence edge.", "work_of_separation_J_per_m2": "The energy to part the interface into two relaxed slabs, with the film still strained.", "shortest_distance_across_A": "The shortest distance between an atom of the substrate and one of the film.", "interface_dipole_eV": "How far joining raises the film's levels against the substrate's, from where a common vacuum level puts them.", "standard_errors": "Rough allowances for tied endings, a field in a slab, charge in r²SCAN's bands or a semimetal's gap on the k-mesh. They aren't statistical, and leave out the method's own error."}, "search": ["the learned potential PET-MAD, with D3's dispersion, relaxed 48 placings of 3 pairs of endings, and has a work of separation of 1.23 J/m² for this one", "RbErO₂ ends, before relaxing and in one cell of its face, in RbErO, O at 0.5 Å, RbErO at 2.7 Å", "TaSb₂ ends, before relaxing and in one cell of its face, in Ta, Sb at 0.6 Å, Sb at 2.2 Å, Ta at 2.7 Å", "the potential has no spin, and was given Y in place of Er"], "other_endings": ["in the same DFT with TaSb₂ ending in Sb, Ta at 2.0 Å, Sb at 2.5 Å, which ranks 0.30 J/m² behind: electron barrier 2.91 eV, hole barrier 2.18 eV, dipole +2.24 eV and work of separation 0.49 J/m², with a bare work function of 4.77 eV for TaSb₂ and Sb–O nearest across (its joined cell's furthest atom, of Sb, moved 1.56 Å; less sure, for a rearranged joined cell and a rearranged bare slab)", "in the same DFT with TaSb₂ ending in Sb, Sb at 0.5 Å, Ta at 2.5 Å, which ranks 0.61 J/m² behind: electron barrier 4.07 eV, hole barrier 1.02 eV, dipole +0.92 eV and work of separation 0.34 J/m², with a bare work function of 4.60 eV for TaSb₂ and Sb–O nearest across (its joined cell's furthest atom, of Sb, moved 0.50 Å)"], "bonding": "shortest distance across 1.95 Å (Ta–O, the film's atom first); contacts within 1.17 times their covalent radii and 0.7 Å of both atoms' shortest: Ta–O 3.9 per nm² at 1.95–2.21 Å, Ta–Rb 1.3 per nm² at 3.09 Å, Sb–Rb 5.1 per nm² at 3.18–3.79 Å, Sb–Er 3.9 per nm² at 3.26–3.66 Å", "structure": {"cell_A": [[0.0, 7.58, 0.0], [-10.274, 0.0, 0.0], [0.0, 0.0, 48.0]], "symbols": "O Rb Er O O Rb Er O O Rb Er O O Rb Er O O Rb Er O O Rb Er O O Rb Er O O Rb Er O O Rb Er O O Rb Er O O Rb Er O O Rb Er O O Rb Er O O Rb Er O O Rb Er O O Rb Er O O Rb Er O O Rb Er O O Rb Er O O Rb Er O O Rb Er O O Rb Er O O Rb Er O O Rb Er O Sb Sb Ta Sb Sb Ta Sb Sb Ta Sb Sb Ta Sb Sb Ta Sb Sb Ta Sb Sb Ta Sb Sb Ta Sb Sb Ta Sb Sb Ta Sb Sb Ta Sb Sb Ta Sb Sb Ta Sb Sb Ta Sb Sb Ta Sb Sb Ta", "substrate_atoms": 96, "positions_from_the_learned_potential_A": [[-6.85, 6.59, 7.54], [-5.13, 4.24, 7.24], [-5.14, 0.4, 7.81], [-3.43, 1.97, 7.92], [-5.14, 0.58, 10.0], [-6.85, 5.8, 10.2], [-6.85, 2.12, 10.21], [-5.14, 3.58, 10.49], [-6.85, 2.15, 12.55], [-5.14, 7.42, 12.81], [-5.14, 3.63, 12.81], [-3.42, 5.11, 13.06], [-5.14, 3.7, 15.08], [-6.85, 1.39, 15.34], [-6.85, 5.18, 15.34], [-5.14, 6.66, 15.59], [-6.85, 5.25, 17.61], [-5.14, 2.94, 17.87], [-5.14, 6.73, 17.87], [-3.42, 0.63, 18.12], [-5.14, 6.8, 20.14], [-6.85, 4.49, 20.4], [-6.85, 0.7, 20.4], [-5.14, 2.18, 20.65], [-6.83, 0.76, 22.77], [-5.13, 6.07, 23.01], [-5.13, 2.22, 23.01], [-3.32, 3.77, 23.66], [-5.11, 2.27, 25.27], [-6.83, 7.54, 25.72], [-6.98, 3.68, 25.44], [-5.45, 4.88, 26.59], [-3.43, 6.59, 7.54], [-1.7, 4.24, 7.24], [-1.71, 0.4, 7.81], [-0.0, 1.97, 7.92], [-1.71, 0.58, 10.0], [-3.42, 5.8, 10.2], [-3.43, 2.12, 10.21], [-1.71, 3.58, 10.49], [-3.42, 2.15, 12.55], [-1.71, 7.42, 12.81], [-1.71, 3.63, 12.81], [-0.0, 5.11, 13.06], [-1.71, 3.7, 15.08], [-3.42, 1.39, 15.34], [-3.42, 5.18, 15.34], [-1.71, 6.66, 15.59], [-3.42, 5.25, 17.61], [-1.71, 2.94, 17.87], [-1.71, 6.73, 17.87], [-0.0, 0.63, 18.12], [-1.71, 6.8, 20.14], [-3.42, 4.49, 20.4], [-3.42, 0.7, 20.4], [-1.71, 2.18, 20.65], [-3.39, 0.78, 22.77], [-1.66, 6.13, 23.18], [-1.71, 2.3, 22.85], [-0.12, 3.77, 23.33], [-1.64, 2.53, 26.35], [-3.36, 0.07, 25.66], [-3.57, 3.64, 25.92], [-1.47, 5.61, 26.35], [-0.0, 6.59, 7.54], [-8.55, 4.24, 7.24], [-8.56, 0.4, 7.81], [-6.85, 1.97, 7.92], [-8.56, 0.58, 10.0], [-10.27, 5.8, 10.2], [-0.0, 2.12, 10.21], [-8.56, 3.58, 10.49], [-10.27, 2.15, 12.55], [-8.56, 7.42, 12.81], [-8.56, 3.63, 12.81], [-6.85, 5.11, 13.06], [-8.56, 3.7, 15.08], [-10.27, 1.39, 15.34], [-10.27, 5.18, 15.34], [-8.56, 6.66, 15.59], [-10.27, 5.25, 17.61], [-8.56, 2.94, 17.87], [-8.56, 6.73, 17.87], [-6.85, 0.63, 18.12], [-8.56, 6.8, 20.14], [-10.27, 4.49, 20.4], [-10.27, 0.7, 20.4], [-8.56, 2.18, 20.65], [-0.06, 0.81, 22.74], [-8.58, 6.1, 22.92], [-8.59, 2.24, 22.94], [-6.79, 3.74, 23.2], [-8.65, 2.35, 25.14], [-10.04, 0.27, 26.04], [-10.15, 3.98, 25.6], [-8.48, 5.27, 25.41], [-7.5, 2.36, 40.76], [-9.63, 4.27, 40.12], [-8.67, 2.38, 38.11], [-1.33, 2.37, 37.61], [-9.37, 4.29, 35.99], [-7.16, 2.35, 35.45], [-1.13, 2.34, 33.5], [-8.66, 2.39, 32.98], [-7.78, 4.27, 31.02], [-0.43, 4.23, 30.58], [-8.35, 2.56, 28.49], [-1.28, 2.59, 28.38], [-2.36, 4.26, 40.76], [-4.49, 6.16, 40.12], [-3.53, 4.27, 38.11], [-6.46, 4.26, 37.61], [-4.23, 6.18, 35.99], [-2.02, 4.25, 35.45], [-6.27, 4.24, 33.5], [-3.52, 4.29, 32.98], [-2.6, 6.21, 31.04], [-5.55, 6.16, 30.67], [-3.43, 4.24, 29.09], [-6.17, 4.54, 28.43], [-7.5, 6.15, 40.76], [-9.63, 0.48, 40.12], [-8.67, 6.17, 38.11], [-1.33, 6.16, 37.61], [-9.37, 0.5, 35.99], [-7.16, 6.14, 35.45], [-1.13, 6.13, 33.5], [-8.66, 6.18, 32.98], [-7.81, 0.5, 31.01], [-0.41, 0.47, 30.21], [-8.52, 6.12, 28.79], [-1.25, 5.77, 28.28], [-2.36, 0.47, 40.76], [-4.49, 2.37, 40.12], [-3.53, 0.48, 38.11], [-6.46, 0.47, 37.61], [-4.23, 2.39, 35.99], [-2.02, 0.46, 35.45], [-6.27, 0.45, 33.5], [-3.52, 0.5, 32.98], [-2.64, 2.33, 31.05], [-5.57, 2.46, 30.52], [-3.37, 0.45, 28.85], [-6.39, 0.44, 28.77]], "relaxed_positions_A": [[-6.85, 6.59, 7.54], [-5.13, 4.24, 7.24], [-5.14, 0.4, 7.81], [-3.43, 1.97, 7.92], [-5.14, 0.58, 10.0], [-6.85, 5.8, 10.2], [-6.85, 2.12, 10.21], [-5.14, 3.58, 10.49], [-6.85, 2.15, 12.55], [-5.14, 7.42, 12.81], [-5.14, 3.63, 12.81], [-3.42, 5.11, 13.06], [-5.14, 3.7, 15.08], [-6.85, 1.39, 15.34], [-6.85, 5.18, 15.34], [-5.14, 6.66, 15.59], [-6.85, 5.25, 17.61], [-5.14, 2.94, 17.87], [-5.14, 6.73, 17.87], [-3.42, 0.63, 18.12], [-5.14, 6.8, 20.14], [-6.85, 4.49, 20.4], [-6.85, 0.7, 20.4], [-5.14, 2.18, 20.65], [-6.85, 0.75, 22.66], [-5.15, 6.04, 22.96], [-5.13, 2.2, 22.95], [-3.36, 3.69, 23.51], [-5.13, 2.2, 25.14], [-6.88, 7.5, 25.58], [-6.98, 3.64, 25.36], [-5.38, 4.8, 26.4], [-3.43, 6.59, 7.54], [-1.7, 4.24, 7.24], [-1.71, 0.4, 7.81], [-0.0, 1.97, 7.92], [-1.71, 0.58, 10.0], [-3.42, 5.8, 10.2], [-3.43, 2.12, 10.21], [-1.71, 3.58, 10.49], [-3.42, 2.15, 12.55], [-1.71, 7.42, 12.81], [-1.71, 3.63, 12.81], [0.0, 5.11, 13.06], [-1.71, 3.7, 15.08], [-3.42, 1.39, 15.34], [-3.42, 5.18, 15.34], [-1.71, 6.66, 15.59], [-3.42, 5.25, 17.61], [-1.71, 2.94, 17.87], [-1.71, 6.73, 17.87], [0.0, 0.63, 18.12], [-1.71, 6.8, 20.14], [-3.42, 4.49, 20.4], [-3.42, 0.7, 20.4], [-1.71, 2.18, 20.65], [-3.4, 0.76, 22.67], [-1.67, 6.08, 23.15], [-1.72, 2.24, 22.86], [-0.11, 3.7, 23.21], [-1.64, 2.49, 26.02], [-3.5, -0.12, 25.64], [-3.58, 3.51, 25.77], [-1.45, 5.54, 26.1], [-0.0, 6.59, 7.54], [-8.55, 4.24, 7.24], [-8.56, 0.4, 7.81], [-6.85, 1.97, 7.92], [-8.56, 0.58, 10.0], [-10.27, 5.8, 10.2], [-0.0, 2.12, 10.21], [-8.56, 3.58, 10.49], [-10.27, 2.15, 12.55], [-8.56, 7.42, 12.81], [-8.56, 3.63, 12.81], [-6.85, 5.11, 13.06], [-8.56, 3.7, 15.08], [-10.27, 1.39, 15.34], [-10.27, 5.18, 15.34], [-8.56, 6.66, 15.59], [-10.27, 5.25, 17.61], [-8.56, 2.94, 17.87], [-8.56, 6.73, 17.87], [-6.85, 0.63, 18.12], [-8.56, 6.8, 20.14], [-10.27, 4.49, 20.4], [-10.27, 0.7, 20.4], [-8.56, 2.18, 20.65], [-0.05, 0.79, 22.67], [-8.6, 6.07, 22.86], [-8.59, 2.23, 22.89], [-6.8, 3.68, 23.13], [-8.62, 2.3, 25.04], [-10.09, 0.27, 25.91], [-10.15, 3.89, 25.48], [-8.47, 5.19, 25.27], [-7.4, 2.39, 40.59], [-9.53, 4.29, 39.95], [-8.57, 2.4, 37.94], [-1.22, 2.39, 37.44], [-9.26, 4.31, 35.83], [-7.06, 2.38, 35.28], [-1.03, 2.37, 33.33], [-8.56, 2.42, 32.81], [-7.67, 4.3, 30.82], [-0.33, 4.24, 30.44], [-8.33, 2.56, 28.37], [-1.14, 2.66, 28.17], [-2.26, 4.28, 40.59], [-4.39, 6.19, 39.95], [-3.43, 4.3, 37.94], [-6.36, 4.29, 37.44], [-4.13, 6.21, 35.83], [-1.92, 4.27, 35.28], [-6.17, 4.26, 33.33], [-3.42, 4.31, 32.81], [-2.49, 6.2, 30.85], [-5.46, 6.21, 30.43], [-3.32, 4.26, 28.94], [-6.09, 4.47, 28.28], [-7.4, 6.18, 40.59], [-9.53, 0.5, 39.95], [-8.57, 6.19, 37.94], [-1.22, 6.18, 37.44], [-9.26, 0.52, 35.83], [-7.06, 6.17, 35.28], [-1.03, 6.16, 33.33], [-8.56, 6.21, 32.81], [-7.66, 0.52, 30.81], [-0.34, 0.48, 30.04], [-8.38, 6.14, 28.59], [-1.07, 5.59, 28.01], [-2.26, 0.49, 40.59], [-4.39, 2.4, 39.95], [-3.43, 0.51, 37.94], [-6.36, 0.5, 37.44], [-4.13, 2.42, 35.83], [-1.92, 0.48, 35.28], [-6.17, 0.47, 33.33], [-3.42, 0.52, 32.81], [-2.5, 2.39, 30.85], [-5.48, 2.46, 30.39], [-3.29, 0.55, 28.74], [-6.29, 0.55, 28.56]], "largest_force_eV_per_A": 0.067}, "notes_on_the_results": {"warnings": ["The slab of RbErO₂ carries a field, by which its levels are put 0.68 eV lower at the interface than in its middle. The values are less sure for that.", "TaSb₂ has few states at its Fermi level, which its faces, strain or doping can therefore move, and it's calculated without spin–orbit coupling.", "The crystals have begun to react or mix, and the values include that. These atoms have lost at least half of their shortest bonds to their own crystal, and are bonded to the other: 1 O of RbErO₂ (from Er to Ta)."]}, "run_times": ["structure search with the learned potential PET-MAD and D3 (144 atoms): 214 s on 16 vCPUs (AMD EPYC).", "r²SCAN+rVV10 potentials and edges of a bulk crystal in our DFT code (4 atoms): 5 s on 16 vCPUs (AMD EPYC).", "HSE06 band edges of a bulk crystal in our DFT code (4 atoms): 30 s on 16 vCPUs (Intel Xeon).", "r²SCAN+rVV10 relaxation of a slab in our DFT code, 2 runs (144 atoms): 2,102 to 4,576 s each on 16 vCPUs (AMD EPYC).", "r²SCAN+rVV10 single point of a slab in our DFT code (144 atoms): 6,437 s on 60 vCPUs (Intel Xeon).", "r²SCAN+rVV10 relaxation of a slab in our DFT code, 6 runs (48 to 144 atoms): 32 to 1,196 s each on 16 vCPUs (AMD EPYC, Intel Xeon).", "r²SCAN+rVV10 single point of a slab in our DFT code, 4 runs (48 to 96 atoms): 104 to 241 s each on 16 vCPUs (AMD EPYC, Intel Xeon).", "r²SCAN+rVV10 single point of a slab in our DFT code, 2 runs (144 atoms): 772 to 1,135 s each on 60 vCPUs (AMD EPYC, Intel Xeon)."]}